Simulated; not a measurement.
{"series": "The 180° wall on (010), with the tetragonal pattern reversed and the polar layers in register, which is locally Pbca, moving so that the threefold oxygens pass through the cations' plane, into the next tetrahedron along c, with Ta in place of a cation paired with N in place of O, neutral, at (0, 0, 0) and (0.25, −0.25, −0.25) of the non-polar parent's cell, in a supercell of 168 sites", "what_changes": "the crystal", "about": "These values are gathered from the members' own records, and the series may have further members that aren't given here. A pair of members is compared in the methods that have both. The methods disagree on it if two put it in opposite orders, each by more than any stated margin, and it's otherwise too close to tell if one is within that margin. Signs are counted likewise. A percentage is null where the mean size is within the margin. Agreement between methods doesn't show that they're right.", "quantities": [{"quantity": "the defect's binding energy to the wall, in eV", "methods_and_checks": ["Plane-wave PAW DFT at 0 K in the DFT code. The structures are r²SCAN+rVV10's, and the other methods are single points on those, scaled to their own lattices. No measured binding energy was found. In cells of 1.5 to 2.25 times the area, those of 54 cases in wurtzites changed on average by 7% of their mean size (one more took another form), three in PbTiO₃ by 27% and nine in HfO₂ by 23%."], "members": [{"member": "HfO₂", "r²SCAN+rVV10": -0.004, "r²SCAN": -0.005, "PBEsol": -0.004, "LDA": -0.003, "HSE06": -0.005}, {"member": "Hf₀.₅Zr₀.₅O₂ (ordered, in planes that alternate along c)", "r²SCAN+rVV10": -0.004, "r²SCAN": -0.004, "PBEsol": -0.004, "LDA": -0.004, "HSE06": -0.004}], "agreement": {"margin": 0.02, "all methods": {"on_each_member's_sign": {"agree": 0, "disagree": 0, "too_close_to_tell": 2}, "on_each_pair's_order": {"agree": 0, "disagree": 0, "too_close_to_tell": 1}}, "r²SCAN against r²SCAN+rVV10": {"on_each_member's_sign": {"agree": 0, "disagree": 0, "too_close_to_tell": 2}, "on_each_pair's_order": {"agree": 0, "disagree": 0, "too_close_to_tell": 1}, "mean_difference": -0.0005, "mean_absolute_difference_as_percent_of_the_mean_size": null, "mean_absolute_difference_in_changes_between_members_as_percent_of_their_mean_size": null}, "PBEsol against r²SCAN+rVV10": {"on_each_member's_sign": {"agree": 0, "disagree": 0, "too_close_to_tell": 2}, "on_each_pair's_order": {"agree": 0, "disagree": 0, "too_close_to_tell": 1}, "mean_difference": 0.0, "mean_absolute_difference_as_percent_of_the_mean_size": null, "mean_absolute_difference_in_changes_between_members_as_percent_of_their_mean_size": null}, "LDA against r²SCAN+rVV10": {"on_each_member's_sign": {"agree": 0, "disagree": 0, "too_close_to_tell": 2}, "on_each_pair's_order": {"agree": 0, "disagree": 0, "too_close_to_tell": 1}, "mean_difference": 0.0005, "mean_absolute_difference_as_percent_of_the_mean_size": null, "mean_absolute_difference_in_changes_between_members_as_percent_of_their_mean_size": null}, "HSE06 against r²SCAN+rVV10": {"on_each_member's_sign": {"agree": 0, "disagree": 0, "too_close_to_tell": 2}, "on_each_pair's_order": {"agree": 0, "disagree": 0, "too_close_to_tell": 1}, "mean_difference": -0.0005, "mean_absolute_difference_as_percent_of_the_mean_size": null, "mean_absolute_difference_in_changes_between_members_as_percent_of_their_mean_size": null}}}, {"quantity": "the barrier of the step through the defect, as the mean of its two directions, less the clean wall's, in eV", "methods_and_checks": ["Plane-wave PAW DFT at 0 K in the DFT code. The structures are r²SCAN+rVV10's, and the other methods are single points on those, scaled to their own lattices. These barriers are for a periodic cell, and none has been checked against a measurement. In AlN eight defects' effects on one changed by 100% of their mean size, on average, in a cell of twice the area."], "members": [{"member": "HfO₂", "note": "Switching carries one part of the defect along, and a wall that leaves it behind wasn't calculated.", "r²SCAN+rVV10": 0.217, "r²SCAN": 0.233, "PBEsol": 0.178, "LDA": 0.153, "HSE06": 0.232}, {"member": "Hf₀.₅Zr₀.₅O₂ (ordered, in planes that alternate along c)", "note": "Switching carries one part of the defect along, and a wall that leaves it behind wasn't calculated.", "r²SCAN+rVV10": 0.169, "r²SCAN": 0.182, "PBEsol": 0.137, "LDA": 0.118, "HSE06": 0.182}], "agreement": {"margin": 0.02, "all methods": {"on_each_member's_sign": {"agree": 2, "disagree": 0}, "on_each_pair's_order": {"agree": 1, "disagree": 0}}, "r²SCAN against r²SCAN+rVV10": {"on_each_member's_sign": {"agree": 2, "disagree": 0}, "on_each_pair's_order": {"agree": 1, "disagree": 0}, "mean_difference": 0.0145, "mean_absolute_difference_as_percent_of_the_mean_size": 7.5, "mean_absolute_difference_in_changes_between_members_as_percent_of_their_mean_size": 6.3}, "PBEsol against r²SCAN+rVV10": {"on_each_member's_sign": {"agree": 2, "disagree": 0}, "on_each_pair's_order": {"agree": 1, "disagree": 0}, "mean_difference": -0.0355, "mean_absolute_difference_as_percent_of_the_mean_size": 18.4, "mean_absolute_difference_in_changes_between_members_as_percent_of_their_mean_size": 14.6}, "LDA against r²SCAN+rVV10": {"on_each_member's_sign": {"agree": 2, "disagree": 0}, "on_each_pair's_order": {"agree": 1, "disagree": 0}, "mean_difference": -0.0575, "mean_absolute_difference_as_percent_of_the_mean_size": 29.8, "mean_absolute_difference_in_changes_between_members_as_percent_of_their_mean_size": 27.1}, "HSE06 against r²SCAN+rVV10": {"on_each_member's_sign": {"agree": 2, "disagree": 0}, "on_each_pair's_order": {"agree": 1, "disagree": 0}, "mean_difference": 0.014, "mean_absolute_difference_as_percent_of_the_mean_size": 7.3, "mean_absolute_difference_in_changes_between_members_as_percent_of_their_mean_size": 4.2}}}, {"quantity": "the highest climb to pass the defect, in the harder direction, less the clean wall's barrier, in eV", "methods_and_checks": ["Plane-wave PAW DFT at 0 K in the DFT code. The structures are r²SCAN+rVV10's, and the other methods are single points on those, scaled to their own lattices. These barriers are for a periodic cell, and none has been checked against a measurement. In AlN eight defects' effects on one changed by 100% of their mean size, on average, in a cell of twice the area."], "members": [{"member": "HfO₂", "note": "Switching carries one part of the defect along, and a wall that leaves it behind wasn't calculated.", "r²SCAN+rVV10": 0.434, "r²SCAN": 0.46, "PBEsol": 0.392, "LDA": 0.385, "HSE06": 0.469}, {"member": "Hf₀.₅Zr₀.₅O₂ (ordered, in planes that alternate along c)", "note": "Switching carries one part of the defect along, and a wall that leaves it behind wasn't calculated.", "r²SCAN+rVV10": 0.36, "r²SCAN": 0.373, "PBEsol": 0.333, "LDA": 0.33, "HSE06": 0.381}], "agreement": {"margin": 0.02, "all methods": {"on_each_member's_sign": {"agree": 2, "disagree": 0}, "on_each_pair's_order": {"agree": 1, "disagree": 0}}, "r²SCAN against r²SCAN+rVV10": {"on_each_member's_sign": {"agree": 2, "disagree": 0}, "on_each_pair's_order": {"agree": 1, "disagree": 0}, "mean_difference": 0.0195, "mean_absolute_difference_as_percent_of_the_mean_size": 4.9, "mean_absolute_difference_in_changes_between_members_as_percent_of_their_mean_size": 17.6}, "PBEsol against r²SCAN+rVV10": {"on_each_member's_sign": {"agree": 2, "disagree": 0}, "on_each_pair's_order": {"agree": 1, "disagree": 0}, "mean_difference": -0.0345, "mean_absolute_difference_as_percent_of_the_mean_size": 8.7, "mean_absolute_difference_in_changes_between_members_as_percent_of_their_mean_size": 20.3}, "LDA against r²SCAN+rVV10": {"on_each_member's_sign": {"agree": 2, "disagree": 0}, "on_each_pair's_order": {"agree": 1, "disagree": 0}, "mean_difference": -0.0395, "mean_absolute_difference_as_percent_of_the_mean_size": 9.9, "mean_absolute_difference_in_changes_between_members_as_percent_of_their_mean_size": 25.7}, "HSE06 against r²SCAN+rVV10": {"on_each_member's_sign": {"agree": 2, "disagree": 0}, "on_each_pair's_order": {"agree": 1, "disagree": 0}, "mean_difference": 0.028, "mean_absolute_difference_as_percent_of_the_mean_size": 7.1, "mean_absolute_difference_in_changes_between_members_as_percent_of_their_mean_size": 18.9}}}]}